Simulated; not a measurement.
{"formula": "FrF3", "space_group": "P2_12_12_1", "property": "electric field gradients and quadrupole couplings", "method": {"name": "r²SCAN", "program": "dft", "known_error": "In our tests on 74 crystals, 83 quadrupole couplings of various elements lay typically 10% from the measured ones, and within 25% four times in five, though small ones can be far off."}, "notes": ["The gradients are for atoms at rest. Vzz is the tensor's principal value of largest size. A site's number counts its element's sites in the structure's order.", "We haven't compared a gradient at Fr with measurement, so the known error doesn't cover it.", "The values leave out spin–orbit coupling.", "The remaining notes are on the crystal's structure and ground state.", "Nearly all the compounds of Fr from which the hull is built are copies of like elements' compounds, so a missing competing phase is likelier than usual.", "DFT overbinds the F₃⁻ ion. In our test of the free ion, F⁻ and F₂ bind by 1.03 eV in CCSD(T), but by 1.76 in r²SCAN and 1.24 in HSE06. So a crystal that holds it can seem more stable than it is, by about that difference for each ion. In our tests on three salts of Br₃⁻ and I₃⁻, which are measured from the solid halogens, r²SCAN and HSE06 differed by under 0.1 eV, against 0.6 to 0.7 for those of F₃⁻.", "The gap of a halide in r²SCAN is typically 25 to 35% too narrow, by our tests.", "With spin–orbit coupling a gap in r²SCAN is usually too narrow, so it needn't be nearer the real one than the gap without."], "values": {"sites": {"Fr": {"Vzz_1e21_V_per_m2": -11.2, "asymmetry": 0.2}, "F1": {"Vzz_1e21_V_per_m2": 31.4, "asymmetry": 0.01, "Vzz_axis": "towards a neighbouring F"}, "F2": {"Vzz_1e21_V_per_m2": 30.2, "asymmetry": 0.03, "Vzz_axis": "towards a neighbouring F"}, "F3": {"Vzz_1e21_V_per_m2": 55.6, "asymmetry": 0.01, "Vzz_axis": "towards a neighbouring F"}}}, "structure": {"cell": {"a": 4.7, "b": 7.401, "c": 10.452}, "sites": [["Fr", "4a", 0.0911, 0.0015, 0.3752], ["F", "4a", 0.0721, 0.7664, 0.6795], ["F", "4a", 0.074, 0.4223, 0.417], ["F", "4a", 0.1792, 0.4214, 0.8652]], "relaxed_in": "r²SCAN", "starting_structure": "a guess, made by putting other elements into another crystal's structure, with its cell estimated from like compounds, by learned potentials and a fit to DFT's volumes"}, "ground_state": {"method": "r²SCAN", "program": "dft", "energy_above_hull_meV_per_atom": 0, "magnetic_order": "none"}, "notes_on_the_results": {"notes": ["By Löwdin's projections, F1's p orbital along the axis of Vzz holds 1.43 electrons, and the two across it 1.99 each on average; F2's p orbital along the axis of Vzz holds 1.45 electrons, and the two across it 1.98 each on average; F3's p orbital along the axis of Vzz holds 1.13 electrons, and the two across it 1.99 each on average. These counts move charge from anions to cations, so they compare only between sites with like neighbours, and to about 0.03 electron. In our tests such counts followed large changes of a gradient, but not always those of about 10%.", "The remaining notes are on the crystal's structure and ground state.", "The crystal's relaxation began in space group P2_1 with 16 atoms in the primitive cell, and ended within 0.03 Å of the higher symmetry of space group P2_12_12_1.", "Rough estimates put some other structures of this formula higher. They rest partly on a stored DFT result in the DFT code's r²SCAN, and partly on a structure that a learned potential relaxed, and DFT didn't."]}, "run_times": {"this_property": ["r²SCAN single point with electric field gradients (16 atoms, 112 k-points): 27 s on 16 vCPUs (Intel Xeon).", "r²SCAN single point (16 atoms, 112 k-points): 30 s on 16 vCPUs (Intel Xeon).", "Together these used 15 vCPU-minutes."]}}